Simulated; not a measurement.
{"reaction": "Ir(EtCp)(CO)2 + Al(CH3)3 → Ir(CH3)(CO)2 + Al(EtCp)(CH3)2", "what": "Exchange of ligands in the gas: EtCp on Ir changes places with CH3 on the Al of Al(CH3)3.", "abbreviations": {"EtCp": "ethylcyclopentadienyl, C7H9"}, "about": "One reaction of two uncharged molecules in the gas. The first is a precursor for atomic layer or chemical vapour deposition, a fragment of one or the product of its earlier exchanges, and the other a co-reactant, etchant, by-product or radical that it may meet. Such reactions run where doses overlap, and are only analogues of those on a surface. The reaction was listed by rule, so the same pair may react faster in another way, and its molecules may never have been made. Each is taken as a monomer, though some, such as BH3 and many of Al's, dimerise. Formulas show which atoms are joined, and no multiple bonds.", "method": {"program": "PySCF 2.15.1, in Gaussian basis sets with density fitting. Elements beyond Kr have scalar-relativistic core potentials, and lighter ones no relativity.", "search": "The learned potential OrbMol-v2 searched each molecule's shapes, conformers and spins. It sought the path from random guesses with the bonds half made, and by drawing the free molecules together, and followed each saddle down on both sides. Isomers of one complex are taken to interconvert freely.", "structures": "The lowest few forms of each molecule and the lowest path's saddles were relaxed in ωB97X-D3(BJ), in def2-TZVP with def2-SVP on C and H. So were that path's intermediates, and the reactants' complex and the deepest one where the potential binds them by over 34 kJ/mol, in one whole spin. That functional also gave the harmonic vibrations (by finite differences), the dipoles, the Mayer bond orders and the Hirshfeld charges, whose free atoms are spherical, spin-restricted Hartree–Fock ones.", "energies": "Single points on those structures in def2-TZVPD, with no counterpoise correction. ωB97M-V is the main method, and each molecule has the spin that is lowest in it. Open shells are unrestricted, and so is a singlet saddle, pair's complex or molecule with a partly filled d shell, where ωB97X-D3(BJ) finds that lower. Those states were tested for stability only in that functional, from which the others start. The d⁰ molecules of Cr, Ru and Os were tested too, unless a doubt says otherwise, but are taken as open shells only where all four functionals prefer that by 8 kJ/mol or more, since exact exchange favours it. Other singlet molecules are restricted and untested. r²SCAN has no exact exchange, and usually puts barriers too low. Spin–orbit coupling is left out, but for the levels of free O, OH and halogen atoms, which are from separate first-order PBE0 runs in our DFT code.", "thermal_terms": "Ideal gases at 1 bar, of rigid rotors with unscaled harmonic vibrations, each in one conformer. The entropy of modes under about 100 cm⁻¹ is damped by Grimme's formula. All the methods share these terms.", "rates": "Transition-state theory from the free reactants over each saddle, with Eckart's tunnelling. That is in series with their meeting, as hard spheres 5 Å across, and with the products' parting, by detailed balance with such a meeting (or for a single product, with its falling apart at kT/h). They're forward rates, in the limit of high pressure, with any complex in a steady state. An error of 10 kJ/mol changes one eightfold at 300 °C. The shared entropies' error can be tenfold too, and isn't in the spread."}, "known_errors": ["Against measurements on small molecules, ωB97M-V missed three of our five marks. Its reaction enthalpies are off by 7 kJ/mol on average (8%) in 27 cases with no transition metal, which passed, and by 20 (24%) in 14 with one, which missed. Its 16 rates of abstraction are off threefold on average, which passed. Its 12 other rates are off twentyfold, and their changes between like cases by 106%, which missed. The worst are its only two of transition metals: Ti(NMe2)4 with NH3 is ten million times too slow, for no known reason, and Fe(CO)4 with H2, which changes spin, 20,000 times too fast. Its 20 activation energies are off by 7 kJ/mol (42%), which missed. In that order CCSD(T), which lacks that Ti case, is off by 6%, 16%, elevenfold, eightfold and 21%. Four more cases have no calculated rate. Nearly all the rates are of silanes and germanes, and none is of Mo, W, Ru, Rh or Ir, nor of an exchange between centres, a silylation, an addition to an oxo or a transfer of O.", "In 47 random cases with a rate, most of them small, a separate search from other random starts gave one over ten times higher in 1 (2%), by 300,000 times, and over ten times lower in 2.", "DFT refines only the potential's lowest saddle for a stage, unless that fails. "], "molecules": {"Ir(EtCp)(CO)2": {"spin": "singlet", "reacting_bonds": ["Ir–C 2.23 Å, order 0.39; summed over that group's 5 donor atoms, 1.79"], "charges_e": ["Ir +0.04"], "dipole_D": 3.84, "symmetry_number": 1}, "Al(CH3)3": {"spin": "singlet", "reacting_bonds": ["Al–C 1.96 Å, order 1.05"], "dipole_D": 0.01, "symmetry_number": 6}, "Ir(CH3)(CO)2": {"spin": "singlet", "reacting_bonds": ["Ir–C 2.06 Å, order 0.90"], "charges_e": ["Ir +0.12"], "dipole_D": 1.87, "symmetry_number": 1}, "Al(EtCp)(CH3)2": {"spin": "singlet", "reacting_bonds": ["Al–C 2.25 Å, order 0.43; summed over that group's 5 donor atoms, 1.87"], "charges_e": ["Al +0.48"], "dipole_D": 1.22, "symmetry_number": 1}}, "reaction_enthalpy_at_298_K_kJ_mol": {"ωB97M-V": 171.7, "PW6B95-D3(BJ)": 160.8, "PBE0-D3(BJ)": 165.1, "r²SCAN-D4": 156.7, "range": "15.0 kJ/mol, 9% of their mean size", "signs": "agree"}, "of_which_zero_point_kJ_mol": -0.8, "reaction_entropy_at_298_K_J_mol_K": 16.3, "ωB97M-V_reaction_free_energy_at_1_bar_kJ_mol": {"100 °C": 165.2, "200 °C": 162.9, "300 °C": 160.5, "400 °C": 158.0}, "paths": [{"whole_spin": "singlet", "tries": 160, "path": "The lowest found. A lower one may exist.", "stages": [{"saddle_between": "the reactants' complex and an intermediate with both the old and the new bonds, by descents on the potential, whose saddle is like this one", "imaginary_mode_cm-1": "156i", "enthalpy_over_the_free_reactants_at_298_K_kJ_mol": {"ωB97M-V": 106.9, "PW6B95-D3(BJ)": 96.0, "PBE0-D3(BJ)": 98.8, "r²SCAN-D4": 92.0, "range": "14.9 kJ/mol, 15% of their mean size", "signs": "agree"}, "of_which_zero_point_kJ_mol": 4.0, "entropy_at_298_K_J_mol_K": -203.1, "parting": ["Ir–C 2.22 Å, order 0.40; summed over that group's 5 donor atoms, 1.27", "Al–C 2.00 Å, order 0.93"], "forming": ["Ir–C 2.80 Å, order 0.15", "Al–C 2.47 Å, order 0.23; summed over that group's 5 donor atoms, 0.28"], "charge_on_the_first_reactants_atoms_e": 0.21, "structure_Å": "Ir 0.00 0.00 0.00; C -0.39 -4.60 1.73; H -1.44 -4.94 1.80; H -0.09 -4.65 0.67; H 0.23 -5.33 2.28; C -0.22 -3.20 2.29; H -0.48 -3.19 3.37; H 0.84 -2.90 2.25; C -1.04 -2.15 1.59; C -1.93 -2.32 0.55; H -2.15 -3.26 0.05; C -2.41 -1.01 0.12; H -3.28 -0.84 -0.52; C -1.95 -0.05 1.07; H -2.33 0.96 1.19; C -0.99 -0.72 1.89; H -0.55 -0.31 2.80; C 1.04 1.14 0.96; O 1.66 1.86 1.60; C 0.80 0.67 -1.58; O 1.28 1.13 -2.51; Al -1.55 -1.47 -2.15; C -1.85 0.18 -3.19; H -1.13 0.26 -4.02; H -1.78 1.12 -2.61; H -2.86 0.14 -3.64; C -2.85 -2.89 -2.55; H -3.88 -2.64 -2.23; H -2.90 -3.02 -3.65; H -2.60 -3.88 -2.13; C 0.26 -2.20 -1.71; H 0.85 -2.01 -0.79; H 0.04 -3.28 -1.65; H 0.96 -2.03 -2.55"}, {"no_barrier": "On the potential the free products can fall together into an intermediate with both the old and the new bonds with no barrier. ωB97X-D3(BJ) single points at 18 places on that approach, from +6 to -179 kJ/mol over those molecules in their lowest spins, show none over 4 kJ/mol, though one between two of them wouldn't show, and that functional and basis tend to bind more than ωB97M-V does."}], "lowest_complexes_found": [{"what": "the reactants' complex", "enthalpy_over_the_free_reactants_at_298_K_kJ_mol": {"ωB97M-V": -70.5, "PW6B95-D3(BJ)": -68.1, "PBE0-D3(BJ)": -67.0, "r²SCAN-D4": -63.7, "range": "6.8 kJ/mol, 10% of their mean size", "signs": "agree"}, "entropy_at_298_K_J_mol_K": -198.3, "parting": ["Ir–C 2.23 Å, order 0.42; summed over that group's 5 donor atoms, 1.84", "Al–C 1.98 Å, order 1.04"], "forming": ["Ir–C 3.65 Å, order 0.00", "Al–C 3.26 Å, order 0.05"], "other_bonds_between_the_two": ["Ir–Al 2.72 Å, order 0.34"], "charge_on_the_first_reactants_atoms_e": 0.39}, {"what": "the products' complex", "enthalpy_over_the_free_reactants_at_298_K_kJ_mol": {"ωB97M-V": -3.8, "PW6B95-D3(BJ)": -5.1, "PBE0-D3(BJ)": -13.5, "r²SCAN-D4": -21.8, "range": "18.0 kJ/mol, 163% of their mean size", "signs": "agree"}, "entropy_at_298_K_J_mol_K": -196.8, "parting": ["Ir–C 2.23 Å, order 0.55; summed over that group's 5 donor atoms, 0.63", "Al–C 3.25 Å, order 0.06"], "forming": ["Ir–C 2.11 Å, order 0.88", "Al–C 2.31 Å, order 0.41; summed over that group's 5 donor atoms, 0.67"], "other_bonds_between_the_two": ["Ir–Al 2.44 Å, order 0.65"], "charge_on_the_first_reactants_atoms_e": 0.15}]}], "rates": {"°C": [100, 200, 300, 400], "log10_rate_constant_cm3_per_molecule_and_s": {"ωB97M-V": [-32.8, -28.6, -26.3, -24.7], "PW6B95-D3(BJ)": [-31.3, -27.4, -25.3, -23.9], "PBE0-D3(BJ)": [-31.9, -27.7, -25.6, -24.1], "r²SCAN-D4": [-30.7, -27.0, -25.0, -23.5], "range": [2.1, 1.6, 1.3, 1.2]}, "ωB97M-V_log10_chance_per_collision": [-23.3, -19.1, -16.9, -15.3], "ωB97M-V_limited_at_300_°C_by": "a saddle", "ωB97M-V_tunnelling_factor_at_the_highest_saddle": [1.0, 1.0, 1.0, 1.0]}, "run_times": ["search over shapes, conformers and spins, with the learned potential OrbMol-v2, 3 runs (9 to 21 atoms): 26 to 194 s each on 4 vCPUs (AMD EPYC).", "ωB97X-D3(BJ) relaxations and vibrations, and single points in four functionals, in PySCF, 3 runs (9 to 25 atoms): 280 to 3,504 s each on 8 vCPUs (AMD EPYC).", "ωB97X-D3(BJ) relaxations and vibrations, and single points in four functionals, in PySCF (13 atoms): 320 s on 4 vCPUs (AMD EPYC).", "search over shapes, conformers and spins, with the learned potential OrbMol-v2 (25 atoms): 121 s on 16 vCPUs (AMD EPYC).", "search for a reaction's path, with the learned potential OrbMol-v2, 2 runs (34 atoms): 2,683 to 3,274 s each on 16 vCPUs (AMD EPYC).", "ωB97X-D3(BJ) saddle search and vibrations, and single points in four functionals, in PySCF (34 atoms): 9,362 s on 16 vCPUs (AMD EPYC).", "ωB97X-D3(BJ) single points along a path, in PySCF (34 atoms): 2,736 s on 16 vCPUs (Intel Xeon).", "ωB97X-D3(BJ) relaxation of a complex, its vibrations, and single points in four functionals, in PySCF, 2 runs (34 atoms): 12,062 to 12,428 s each on 16 vCPUs (AMD EPYC)."]}